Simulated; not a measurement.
{"title": "O dissolved in RhAl, between its sites and at its vacancies", "series": ["Light impurities in RhAl, at Al vacancies", "Light impurities in RhAl, at Rh vacancies", "Light impurities in RhAl, between the sites", "O in intermetallic compounds, at vacancies", "O in intermetallic compounds, between the sites"], "method": "Plane-wave PAW DFT in VASP 6.6.1, in a neutral periodic cell of the ideal crystal, of fixed size, with no spin–orbit coupling. The supercells have no spin, though PBEsol tested the guest's main structures for a moment. The learned potentials PET-OMat-S 1.0 and PET-MAD-S 1.6 proposed structures and shaped the optimiser's steps, and give none of the values. r²SCAN relaxed them with quicker settings: a coarse 2×2×2 k-mesh, a smearing of 0.2 eV, a cutoff of 400 eV, and softer PAW datasets, some with fewer semicore shells. Those also gave the guest's force constants, by central differences with the host held still. Its final energies are single points at 500 eV, with the recommended or harder datasets, on a 5×5×5 mesh in the coarse mesh's density (Harris's energy), extrapolated from a smearing of 0.1 eV to none. For those each structure was given any symmetry that it had within 0.1 Å, and stretched to those datasets' lattice, which was relaxed at 800 eV. r²SCAN+rVV10, PBEsol and RPBE gave single points at those structures on the coarse mesh, stretched to each one's own lattice (for r²SCAN+rVV10 only to first order, by the pressure), and take r²SCAN's correction for the mesh and its force constants. Each relaxed its own gases and elements.", "search": "Each potential relaxed the guest from starts all over the crystal and within 2.8 Å of each vacancy, and shook the lowest forms. Forms with a neighbour of another element in the vacancy, and the guest at that neighbour's site, were also sought. r²SCAN screened the unlike low ones by single points, and relaxed the likeliest. A lower form can be missed, and the guest meets no other defect or guest. Twenty random cases were searched again, harder and from another seed but with the same potentials. They gave no lower interstitial, and one trap that was 0.04 eV lower. ", "definitions": "A solution energy is that of putting one guest atom in the crystal, in the lowest form found, and is positive where that costs energy. It's static unless it has the zero-point energies, of the guest and the gas alone. At a vacancy the guest may take the empty site or lie beside it, and the removed atom joins its own pure element (face-centred cubic Al; face-centred cubic Rh), so those energies are lower in a crystal that is poor in that element, and the sites are not for one equilibrium. A binding energy is that gained when an interstitial guest meets a vacancy that is already there. A solubility is the guests per host atom in equilibrium with 1 bar of each named gas, for an ideal gas and guests that don't meet. Above about −2 it only says how far the guest's activity must fall for the solution to be dilute, and any compound that the guest forms with the host would cap it. Values at a temperature count the guest's own harmonic vibrations and its equivalent places, but not the host's vibrations, expansion, melting or changes of phase, which can be worth a decade or two. A relaxation volume is the defect's swelling of the crystal at a fixed shape: the rise in the cell's pressure times its volume, over the bulk modulus for an even scaling of the perfect crystal. A free crystal's can differ much where the crystal is anisotropic or its atoms shift under pressure, and a small one even in sign. The strain energy is roughly what the even swelling would release, and hasn't been taken off.", "known_errors": "We found no sound measurement for this sort of guest and host, so these values are unchecked. In tests, a still finer mesh moved solution and binding energies by up to 0.07 eV (6%) in eight cases, harder datasets at 600 eV by up to 0.04 eV (1%) in six, and a self-consistent density moved five solution energies by up to 0.03 eV (1%). Seventeen metals' vacancies were within 3% of a second program's. The fine mesh's own correction can be 0.6 eV (20 to 60%), so the other methods, which borrow it, aren't wholly independent. The cell's size wasn't tested. Relaxation volumes come from the coarse mesh, and were up to 12% off for five interstitials, and probably about 20% for copper's vacancy, though one doubtful test gave 50%.", "host": {"name": "RhAl", "structure": "CsCl type", "space_group": "Pm-3m (221)", "r²SCAN lattice constants, Å": [2.979, 2.979, 2.979], "r²SCAN bulk modulus, under a uniform stretch with no relaxation, GPa": 214, "supercell": "108 sites, about 13 Å or more from their images", "formation energy, eV per atom": {"r²SCAN": -1.17, "r²SCAN+rVV10": -1.16, "PBEsol": -1.09, "RPBE": -1.07}, "r²SCAN mean Bader charges, e": {"Rh": -2.08, "Al": 2.08}}, "forms": {"as an interstitial": {"solution energy, eV": {"from O₂ gas": {"static": {"r²SCAN": 0.31, "r²SCAN+rVV10": 0.27, "PBEsol": 0.35, "RPBE": 0.53}, "with zero-point energies": {"r²SCAN": 0.34, "r²SCAN+rVV10": 0.3, "PBEsol": 0.38, "RPBE": 0.56}}, "from H₂O, leaving H₂": {"static": {"r²SCAN": 2.8, "r²SCAN+rVV10": 2.76, "PBEsol": 2.98, "RPBE": 2.89}, "with zero-point energies": {"r²SCAN": 2.57, "r²SCAN+rVV10": 2.54, "PBEsol": 2.77, "RPBE": 2.68}}}, "agreement": "r²SCAN, r²SCAN+rVV10, PBEsol and RPBE put the static solution energy from O₂ gas from 0.27 to 0.53 eV, a spread of 84% of r²SCAN's value.", "log₁₀ of the solubility in this form": {"under O₂": {"100 °C": {"r²SCAN": -8.7, "r²SCAN+rVV10": -8.2, "PBEsol": -9.2, "RPBE": -11.7}, "400 °C": {"r²SCAN": -6.7, "r²SCAN+rVV10": -6.4, "PBEsol": -7.0, "RPBE": -8.4}, "800 °C": {"r²SCAN": -5.7, "r²SCAN+rVV10": -5.5, "PBEsol": -5.9, "RPBE": -6.8}}, "under H₂O and H₂": {"100 °C": {"r²SCAN": -37.0, "r²SCAN+rVV10": -36.5, "PBEsol": -39.6, "RPBE": -38.5}, "400 °C": {"r²SCAN": -21.2, "r²SCAN+rVV10": -21.0, "PBEsol": -22.7, "RPBE": -22.1}, "800 °C": {"r²SCAN": -13.8, "r²SCAN+rVV10": -13.6, "PBEsol": -14.7, "RPBE": -14.3}}}, "r²SCAN's lowest form": {"form": "The guest lies 1.49 Å from the nearest site, which is one of Al.", "guest's nearest atoms' distances, Å": {"Al": [1.72, 1.72]}, "guest's Bader charge, e": -1.52, "guest's Bader volume, Å³": 9.8, "quanta of the guest's vibrations, meV": [30, 30, 104], "relaxation volume, Å³": 12.5, "strain energy of the fixed cell, eV": 0.07, "atoms around the guest (x y z from it, Å)": "Al 0.00 0.00 -1.72; Al 0.00 0.00 1.72; Rh -1.65 -1.65 0.00; Rh 1.65 1.65 0.00; Rh -1.65 1.65 0.00; Rh 1.65 -1.65 0.00; Al -2.99 0.00 1.47; Al 0.00 -2.99 1.47; Al 0.00 2.99 -1.47; Al 2.99 0.00 -1.47; Al 0.00 2.99 1.47; Al 2.99 0.00 1.47; Al -2.99 0.00 -1.47; Al 0.00 -2.99 -1.47"}}, "at the Al vacancy": {"lone vacancy's formation energy, eV": {"r²SCAN": 2.05, "r²SCAN+rVV10": 2.14, "PBEsol": 2.15, "RPBE": 1.8}, "solution energy, with the making of the vacancy, eV": {"from O₂ gas": {"static": {"r²SCAN": 2.19, "r²SCAN+rVV10": 2.13, "PBEsol": 1.94, "RPBE": 2.15}, "with zero-point energies": {"r²SCAN": 2.2, "r²SCAN+rVV10": 2.14, "PBEsol": 1.95, "RPBE": 2.17}}, "from H₂O, leaving H₂": {"static": {"r²SCAN": 4.67, "r²SCAN+rVV10": 4.62, "PBEsol": 4.57, "RPBE": 4.52}, "with zero-point energies": {"r²SCAN": 4.43, "r²SCAN+rVV10": 4.38, "PBEsol": 4.34, "RPBE": 4.29}}}, "binding energy, eV": {"static": {"r²SCAN": 0.18, "r²SCAN+rVV10": 0.28, "PBEsol": 0.56, "RPBE": 0.18}, "with zero-point energies": {"r²SCAN": 0.19, "r²SCAN+rVV10": 0.29, "PBEsol": 0.57, "RPBE": 0.19}}, "agreement": "r²SCAN, r²SCAN+rVV10, PBEsol and RPBE put the static binding energy from 0.18 to 0.56 eV, a spread of 211% of r²SCAN's value.", "log₁₀ of the vacancies per host atom that would trap half of the guests": {"100 °C": {"r²SCAN": -3.8, "r²SCAN+rVV10": -5.1, "PBEsol": -8.9, "RPBE": -3.8}, "400 °C": {"r²SCAN": -2.6, "r²SCAN+rVV10": -3.4, "PBEsol": -5.5, "RPBE": -2.6}, "800 °C": {"r²SCAN": -2.1, "r²SCAN+rVV10": -2.6, "PBEsol": -3.9, "RPBE": -2.1}}, "in r²SCAN": {"form": "The guest lies 1.15 Å from the nearest site, which is one of Rh. Site with no atom of its own within 0.7 Å: Rh (1.2 Å from the guest). An atom of Rh (3.1 Å from the guest) stands on a site of Al.", "guest's nearest atoms' distances, Å": {"Al": [1.95, 1.99, 2.02, 2.02], "Rh": [2.11]}, "guest's Bader charge, e": -1.65, "guest's Bader volume, Å³": 11.3, "quanta of the guest's vibrations, meV": [32, 42, 56], "relaxation volume, Å³": 0.3, "strain energy of the fixed cell, eV": 0.0, "atoms around the guest (x y z from it, Å)": "Al 0.11 -1.38 1.38; Al 0.23 1.39 -1.39; Al 0.25 1.42 1.41; Al 0.25 -1.41 -1.42; Rh 2.11 0.00 0.00; Rh -2.49 -1.31 1.31; Al -2.59 -1.42 -1.35; Al -2.59 1.35 1.42; Rh -1.18 0.00 -3.03; Rh -1.18 3.03 0.00; Rh -1.13 -3.11 -0.04; Rh -1.13 0.04 3.11; Al -2.63 1.46 -1.46; Rh 1.82 0.00 2.95; Rh 1.82 -2.95 0.00; Rh 1.81 2.96 0.00; Rh 1.81 0.00 -2.96"}}, "at the Rh vacancy": {"lone vacancy's formation energy, eV": {"r²SCAN": 1.96, "r²SCAN+rVV10": 2.02, "PBEsol": 1.9, "RPBE": 1.78}, "solution energy, with the making of the vacancy, eV": {"from O₂ gas": {"static": {"r²SCAN": -0.1, "r²SCAN+rVV10": -0.18, "PBEsol": -0.23, "RPBE": 0.17}, "with zero-point energies": {"r²SCAN": -0.09, "r²SCAN+rVV10": -0.16, "PBEsol": -0.22, "RPBE": 0.19}}, "from H₂O, leaving H₂": {"static": {"r²SCAN": 2.38, "r²SCAN+rVV10": 2.31, "PBEsol": 2.41, "RPBE": 2.54}, "with zero-point energies": {"r²SCAN": 2.14, "r²SCAN+rVV10": 2.07, "PBEsol": 2.17, "RPBE": 2.31}}}, "binding energy, eV": {"static": {"r²SCAN": 2.38, "r²SCAN+rVV10": 2.47, "PBEsol": 2.47, "RPBE": 2.13}, "with zero-point energies": {"r²SCAN": 2.39, "r²SCAN+rVV10": 2.49, "PBEsol": 2.49, "RPBE": 2.15}}, "agreement": "r²SCAN, r²SCAN+rVV10, PBEsol and RPBE put the static binding energy from 2.13 to 2.47 eV, a spread of 14% of r²SCAN's value.", "log₁₀ of the vacancies per host atom that would trap half of the guests": {"100 °C": {"r²SCAN": -32.9, "r²SCAN+rVV10": -34.2, "PBEsol": -34.2, "RPBE": -29.6}, "400 °C": {"r²SCAN": -18.5, "r²SCAN+rVV10": -19.2, "PBEsol": -19.2, "RPBE": -16.7}, "800 °C": {"r²SCAN": -11.9, "r²SCAN+rVV10": -12.3, "PBEsol": -12.3, "RPBE": -10.7}}, "in r²SCAN": {"form": "The guest lies 1.14 Å from the nearest site, which is one of Rh. Site with no atom of its own within 0.7 Å: Rh (1.1 Å from the guest).", "guest's nearest atoms' distances, Å": {"Al": [1.99, 1.99, 1.99, 1.99], "Rh": [2.12]}, "guest's Bader charge, e": -1.66, "guest's Bader volume, Å³": 11.5, "quanta of the guest's vibrations, meV": [37, 37, 55], "relaxation volume, Å³": -1.1, "strain energy of the fixed cell, eV": 0.0, "atoms around the guest (x y z from it, Å)": "Al -1.40 1.40 0.24; Al 1.40 -1.40 0.24; Al -1.40 -1.40 0.24; Al 1.40 1.40 0.24; Rh 0.00 0.00 2.12; Rh -3.04 0.00 -1.17; Rh 0.00 -3.04 -1.17; Rh 0.00 3.04 -1.17; Rh 3.04 0.00 -1.17; Al -1.44 -1.44 -2.59; Al 1.44 1.44 -2.59; Al -1.44 1.44 -2.59; Al 1.44 -1.44 -2.59; Rh 2.96 0.00 1.82; Rh 0.00 2.96 1.82; Rh 0.00 -2.96 1.82; Rh -2.96 0.00 1.82"}}}, "run_times": ["a perfect crystal, relaxed in r²SCAN in VASP, 4 runs (1 to 2 atoms): 44 to 87 s each on 32 vCPUs (AMD EPYC, Intel Xeon).", "a perfect crystal, relaxed in PBEsol in VASP, 3 runs (1 to 2 atoms): 27 to 45 s each on 32 vCPUs (AMD EPYC).", "a perfect crystal, relaxed in RPBE in VASP, 3 runs (1 to 2 atoms): 27 to 59 s each on 32 vCPUs (AMD EPYC).", "a perfect crystal, relaxed in r²SCAN+rVV10 in VASP, 3 runs (1 to 2 atoms): 52 to 92 s each on 32 vCPUs (AMD EPYC).", "a reference gas, relaxed in r²SCAN in VASP, with its vibrations, 3 runs (2 to 3 atoms): 197 to 478 s each on 16 vCPUs (AMD EPYC).", "a reference gas, relaxed in PBEsol in VASP, with its vibrations, 3 runs (2 to 3 atoms): 195 to 297 s each on 16 vCPUs (AMD EPYC, Intel Xeon).", "a reference gas, relaxed in RPBE in VASP, with its vibrations, 3 runs (2 to 3 atoms): 90 to 297 s each on 16 vCPUs (AMD EPYC, Intel Xeon).", "a reference gas, relaxed in r²SCAN+rVV10 in VASP, with its vibrations, 3 runs (2 to 3 atoms): 550 to 1,077 s each on 16 vCPUs (AMD EPYC).", "single points in r²SCAN and r²SCAN+rVV10 in VASP, with Bader charges by critic2, and r²SCAN's levels on the fine mesh, 7 runs (107 to 109 atoms): 2,044 to 5,448 s each on 32 vCPUs (AMD EPYC, Intel Xeon).", "a PBEsol single point in VASP, on the coarse mesh, 7 runs (107 to 109 atoms): 624 to 972 s each on 16 vCPUs (AMD EPYC, Intel Xeon).", "a RPBE single point in VASP, on the coarse mesh, 7 runs (107 to 109 atoms): 610 to 1,213 s each on 16 vCPUs (AMD EPYC, Intel Xeon).", "a search for forms and paths with the learned potential PET-OMat-S 1.0, which only proposes structures (109 atoms): 903 s on 8 vCPUs (AMD EPYC).", "a search for forms and paths with the learned potential PET-MAD-S 1.6, which only proposes structures (109 atoms): 954 s on 8 vCPUs (AMD EPYC).", "the choice of the next runs, with any further paths from the learned potential PET-OMat-S 1.0, 3 runs: 2 to 3 s each on 4 vCPUs (AMD EPYC).", "a r²SCAN single point in VASP, to screen a proposed structure, 14 runs (107 to 109 atoms): 409 to 642 s each on 16 vCPUs (AMD EPYC, Intel Xeon).", "a r²SCAN relaxation in VASP, with the guest's force constants, 4 runs (108 to 109 atoms): 945 to 2,590 s each on 32 vCPUs (AMD EPYC, Intel Xeon).", "a r²SCAN search for a saddle in VASP, with the guest's force constants and a descent to its ends, 2 runs (109 atoms): 958 to 2,364 s each on 32 vCPUs (Intel Xeon).", "PBEsol single points in VASP, with and without spin, 4 runs (108 to 109 atoms): 965 to 1,439 s each on 16 vCPUs (AMD EPYC, Intel Xeon).", "a search for single sites' forms with the learned potential PET-MAD-S 1.6, which only proposes structures, 2 runs (107 atoms): 207 to 597 s each on 4 vCPUs (AMD EPYC).", "a search for single sites' forms with the learned potential PET-OMat-S 1.0, which only proposes structures, 2 runs (107 atoms): 274 to 475 s each on 4 vCPUs (AMD EPYC).", "a r²SCAN relaxation in VASP, 2 runs (107 atoms): 581 to 623 s each on 32 vCPUs (AMD EPYC, Intel Xeon).", "a search for the guest's forms at a vacancy with the learned potential PET-OMat-S 1.0, which only proposes structures, 4 runs (108 atoms): 114 to 250 s each on 8 vCPUs (AMD EPYC, Intel Xeon).", "a search for the guest's forms at a vacancy with the learned potential PET-MAD-S 1.6, which only proposes structures, 2 runs (108 atoms): 177 to 268 s each on 8 vCPUs (AMD EPYC)."]}